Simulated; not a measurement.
{"material": "P4₂/mnm MgF₂(100) on P-3m1 CaMg₂Bi₂(10-11)", "family": "junctions of semiconductors and insulators", "design": {"substrate": "CaMg2Bi2", "film": "MgF2", "fit": 1}, "method": "One abrupt interface between two stoichiometric slabs in vacuum, at 0 K, with the film strained to the substrate. Indices are on the axes of each space group's standard setting. Each crystal was relaxed beforehand in r²SCAN+rVV10 in VASP. The learned potential PET-MAD ranked its faces and endings, and with D3 chose the arrangement, and but for magnetic metals and some other magnets set the film's thinning and inner displacements and each slab's far face, which DFT holds as they are. r²SCAN+rVV10 in our DFT code (PAW, 480 eV, dipole correction) relaxed up to 6 Å on each side of the interface, and the same atoms of each slab alone, for up to three pairs of endings. The values are those of the pair with the highest work of separation less the cost of its two cuts, which is the potential's. Band edges are those of the unstrained bulk crystals in HSE06, plus any spin–orbit shift, lined up by the atoms' potentials in each slab's middle, and followed to the interface along any field there. The spin–orbit shifts of CaMg₂Bi₂ are HSE06's own, on that build. They're how far the whole zone's edges move, against the mean potential, when the coupling is turned on.", "check_against_measurements": {"summary": "The valence offsets were compared with published measurements on 103 pairs, whatever face was measured, and the conduction offsets on 40, many of them derived from measured gaps. They were 0.91 and 0.93 eV off (root mean square). Half of the valence offsets were within 0.38 eV, but 19 missed by over 1 eV, and the worst by 3.9 eV. Sorted afterwards, those with a face that is said to be made neutral by a partly filled plane, or with a warning of a field, did no better than predicting no change, and those with a gap of over 6 eV were about 1.2 eV off. The work and the dipole are unchecked. About a fifth of the library was added after this comparison: most of its magnets, ordered alloys and semimetals, every crystal of over 24 atoms, and those with Pr, Nd or a noble gas.", "properties": {"valence offset": {"bar": "missed, with a mean error in a change of 0.92 eV, against a bar of 0.35 and 1.76 for predicting no change", "least_change_taken_as_resolved": "0.95 eV"}, "conduction offset": {"bar": "missed, with a mean error in a change of 0.70 eV, against a bar of 0.35 and 1.42 for predicting no change", "least_change_taken_as_resolved": "0.95 eV"}}}, "warnings": ["Nothing tests how far the two crystals would react in time, or whether this interface could be grown. Other faces, endings or oxygen contents can give very different values."], "caution": "Some of these results are doubtful; see the notes after them.", "substrate": {"formula": "CaMg2Bi2", "space_group": "P-3m1", "lattice_lengths_A": [4.734, 4.734, 7.651], "face": "(10-11)", "cells_in_the_ending": 1, "outer_planes_before_relaxing": "Mg, Bi at 0.7 Å, Ca at 1.1 Å, Bi at 1.4 Å", "on_the_relaxed_bare_face": "each element's outermost atom lies at a depth of 0.0 Å for Mg, 0.3 Å for Bi and 0.9 Å for Ca", "hse06_gap_eV": 0.5, "r2scan_rvv10_gap_without_spin_orbit_coupling_eV": 1.05, "spin_orbit_coupling_included": true, "bare_ionisation_energy_eV": 3.24, "bare_electron_affinity_eV": 2.74}, "film": {"formula": "MgF2", "space_group": "P4_2/mnm", "lattice_lengths_A": [4.586, 4.586, 3.027], "face": "(100)", "cells_in_the_ending": 1, "outer_planes_before_relaxing": "F, Mg at 0.9 Å, F at 1.8 Å, F at 2.3 Å", "on_the_relaxed_bare_face": "each element's outermost atom lies at a depth of 0.0 Å for F and 1.0 Å for Mg", "note": "The lattice lengths are the unstrained crystal's, and the bare levels the strained film's.", "hse06_gap_eV": 9.63, "r2scan_rvv10_gap_without_spin_orbit_coupling_eV": 8.14, "spin_orbit_coupling_included": false, "bare_ionisation_energy_eV": 11.63, "bare_electron_affinity_eV": 2.0}, "fit": "6 cells of MgF₂(100) on 2 of CaMg₂Bi₂(10-11), with [001] along [2-1-1-3], in 82.2 Å² and 214 atoms; the film is strained by +2.1% and −3.4% in the plane and +0.8% along its normal", "values": {"valence_offset_eV": -8.14, "conduction_offset_eV": 0.99, "work_of_separation_J_per_m2": 0.62, "shortest_distance_across_A": 2.0, "interface_dipole_eV": 0.25, "alignment": "straddling (type I), with the lower conduction edge in CaMg₂Bi₂ and the higher valence edge in CaMg₂Bi₂"}, "standard_errors": {}, "definitions": {"valence_offset_eV": "The film's valence edge less the substrate's.", "conduction_offset_eV": "The film's conduction edge less the substrate's.", "work_of_separation_J_per_m2": "The energy to part the interface into two relaxed slabs, with the film still strained.", "shortest_distance_across_A": "The shortest distance between an atom of the substrate and one of the film.", "interface_dipole_eV": "How far joining raises the film's levels against the substrate's, from where a common vacuum level puts them."}, "search": ["the learned potential PET-MAD, with D3's dispersion, relaxed 32 placings, and has a work of separation of 0.72 J/m² for this one", "CaMg₂Bi₂ ends, before relaxing and in one cell of its face, in Mg, Bi at 0.7 Å, Ca at 1.1 Å, Bi at 1.4 Å", "MgF₂ ends, before relaxing and in one cell of its face, in F, Mg at 0.9 Å, F at 1.8 Å, F at 2.3 Å"], "other_endings": [], "bonding": "shortest distance across 2.00 Å (F–Mg, the film's atom first); contacts within 1.17 times their covalent radii and 0.7 Å of both atoms' shortest: F–Mg 2.4 per nm² at 2.00–2.01 Å, F–Ca 3.7 per nm² at 2.34–2.53 Å, Mg–Bi 2.4 per nm² at 3.08–3.29 Å", "structure": {"cell_A": [[2.367, 8.68, 0.0], [-9.468, 0.0, 0.0], [0.0, 0.0, 57.6]], "symbols": "Mg Bi Ca Bi Mg Mg Bi Ca Bi Mg Mg Bi Ca Bi Mg Mg Bi Ca Bi Mg Mg Bi Ca Bi Mg Mg Bi Ca Bi Mg Mg Bi Ca Bi Mg Mg Bi Ca Bi Mg Mg Bi Ca Bi Mg Mg Bi Ca Bi Mg Mg Bi Ca Bi Mg Mg Bi Ca Bi Mg Mg Bi Ca Bi Mg Mg Bi Ca Bi Mg F Mg F F Mg F F Mg F F Mg F F Mg F F Mg F F Mg F F Mg F F Mg F F Mg F F Mg F F Mg F F Mg F F Mg F F Mg F F Mg F F Mg F F Mg F F Mg F F Mg F F Mg F F Mg F F Mg F F Mg F F Mg F F Mg F F Mg F F Mg F F Mg F F Mg F F Mg F F Mg F F Mg F F Mg F F Mg F F Mg F F Mg F F Mg F F Mg F F Mg F F Mg F F Mg F F Mg F F Mg F F Mg F F Mg F F Mg F F Mg F", "substrate_atoms": 70, "positions_from_the_learned_potential_A": [[-4.74, 2.02, 7.25], [-2.37, 3.54, 7.55], [-4.74, 5.81, 8.11], [-2.37, 8.03, 8.19], [-2.37, 0.82, 9.06], [-2.37, 3.85, 10.48], [-4.74, 5.39, 11.29], [-2.37, 7.7, 11.54], [-2.37, 1.27, 11.95], [-4.73, 2.79, 12.68], [-4.73, 5.82, 14.16], [-2.37, 7.34, 14.9], [-2.37, 0.93, 15.23], [-4.73, 3.21, 15.56], [-2.37, 4.73, 16.3], [-2.37, 7.76, 17.77], [-2.37, 0.6, 18.51], [-4.73, 2.87, 18.84], [-2.37, 5.14, 19.17], [-4.73, 6.67, 19.91], [-2.37, 1.01, 21.39], [-4.73, 2.53, 22.12], [-2.37, 4.81, 22.46], [-4.73, 7.08, 22.79], [-2.37, 8.6, 23.52], [-4.73, 2.95, 25.0], [-2.37, 4.47, 25.74], [-4.73, 6.75, 26.1], [-4.72, 0.34, 26.4], [-2.37, 1.87, 27.13], [-2.33, 5.0, 28.57], [-4.77, 6.49, 29.31], [-2.37, 8.57, 30.04], [-2.26, 2.28, 29.96], [-4.6, 3.93, 30.44], [-0.01, 2.02, 7.25], [-7.11, 3.54, 7.55], [-0.0, 5.81, 8.11], [-7.11, 8.03, 8.19], [-7.11, 0.82, 9.06], [-7.1, 3.85, 10.48], [-0.0, 5.39, 11.29], [-7.1, 7.7, 11.54], [-7.1, 1.27, 11.95], [0.0, 2.79, 12.68], [-0.0, 5.82, 14.16], [-7.1, 7.34, 14.9], [-7.1, 0.93, 15.23], [-0.0, 3.21, 15.56], [-7.1, 4.73, 16.3], [-7.1, 7.76, 17.77], [-7.1, 0.6, 18.51], [0.0, 2.87, 18.84], [-7.1, 5.14, 19.17], [0.0, 6.67, 19.91], [-7.1, 1.01, 21.39], [0.0, 2.53, 22.12], [-7.1, 4.81, 22.46], [-0.0, 7.08, 22.79], [-7.1, 8.6, 23.52], [-0.0, 2.95, 25.0], [-7.1, 4.47, 25.74], [-0.0, 6.75, 26.18], [0.02, 0.36, 26.38], [-7.05, 1.86, 27.2], [-7.12, 4.97, 28.62], [-0.04, 6.41, 29.48], [2.34, 8.62, 29.67], [-6.94, 2.25, 30.07], [0.11, 3.72, 30.54], [-5.97, 3.49, 50.35], [-4.99, 4.77, 49.36], [-4.34, 3.01, 48.53], [-6.17, 5.21, 47.88], [-7.49, 4.04, 47.02], [-3.67, 4.31, 46.14], [-6.22, 3.59, 45.58], [-4.93, 4.77, 44.69], [-4.45, 3.06, 43.79], [-6.22, 5.23, 43.28], [-7.5, 4.04, 42.38], [-3.64, 4.31, 41.47], [-6.21, 3.58, 40.97], [-4.93, 4.77, 40.06], [-4.45, 3.06, 39.16], [-6.22, 5.23, 38.65], [-7.5, 4.04, 37.75], [-3.64, 4.31, 36.83], [-6.24, 3.61, 36.26], [-4.89, 4.75, 35.43], [-4.39, 2.99, 34.5], [-6.06, 5.22, 33.93], [-7.49, 4.09, 33.19], [-3.85, 4.28, 32.27], [-1.63, 2.04, 50.35], [-0.65, 3.32, 49.36], [0.0, 1.57, 48.53], [-1.83, 3.77, 47.88], [-3.15, 2.59, 47.02], [0.67, 2.86, 46.14], [-1.88, 2.14, 45.58], [-0.59, 3.32, 44.69], [-0.11, 1.61, 43.79], [-1.88, 3.78, 43.28], [-3.16, 2.6, 42.38], [0.7, 2.86, 41.47], [-1.87, 2.14, 40.97], [-0.59, 3.32, 40.06], [-0.11, 1.61, 39.16], [-1.88, 3.78, 38.65], [-3.16, 2.6, 37.75], [0.68, 2.86, 36.82], [-1.9, 2.15, 36.25], [-0.6, 3.33, 35.39], [-0.06, 1.58, 34.5], [-1.84, 3.75, 33.8], [-3.19, 2.5, 32.98], [0.47, 3.1, 32.42], [-5.18, 6.38, 50.35], [-4.2, 7.66, 49.36], [-3.55, 5.91, 48.53], [-5.38, 8.11, 47.88], [-6.7, 6.93, 47.02], [-2.88, 7.2, 46.14], [-5.43, 6.48, 45.58], [-4.14, 7.66, 44.69], [-3.66, 5.95, 43.79], [-5.43, 8.12, 43.28], [-6.71, 6.94, 42.38], [-2.85, 7.2, 41.47], [-5.42, 6.48, 40.97], [-4.14, 7.66, 40.06], [-3.66, 5.95, 39.16], [-5.43, 8.12, 38.65], [-6.71, 6.94, 37.75], [-2.87, 7.21, 36.84], [-5.46, 6.48, 36.27], [-4.18, 7.68, 35.45], [-3.62, 5.99, 34.53], [-5.33, 8.14, 33.83], [-6.7, 6.95, 33.09], [-2.58, 7.18, 32.09], [-0.84, 4.93, 50.35], [0.14, 6.21, 49.36], [0.79, 4.46, 48.53], [-1.04, 6.66, 47.88], [-2.36, 5.49, 47.02], [1.46, 5.76, 46.14], [-1.09, 5.04, 45.58], [0.2, 6.21, 44.69], [0.68, 4.5, 43.79], [-1.09, 6.67, 43.28], [-2.37, 5.49, 42.38], [1.49, 5.75, 41.47], [-1.08, 5.03, 40.97], [0.2, 6.21, 40.06], [0.68, 4.5, 39.16], [-1.09, 6.67, 38.65], [-2.37, 5.49, 37.75], [1.47, 5.77, 36.86], [-1.13, 5.04, 36.26], [0.21, 6.21, 35.46], [0.76, 4.51, 34.62], [-0.99, 6.52, 33.9], [-2.49, 5.48, 33.06], [-7.73, 5.66, 32.17], [-6.76, 0.59, 50.35], [-5.77, 1.87, 49.36], [-5.13, 0.12, 48.53], [-6.96, 2.32, 47.88], [-8.28, 1.15, 47.02], [-4.46, 1.42, 46.14], [-7.01, 0.7, 45.58], [-5.72, 1.87, 44.69], [-5.24, 0.16, 43.79], [-7.01, 2.33, 43.28], [-8.29, 1.15, 42.38], [-4.43, 1.41, 41.47], [-6.99, 0.69, 40.97], [-5.72, 1.87, 40.06], [-5.24, 0.16, 39.16], [-7.01, 2.33, 38.65], [-8.29, 1.15, 37.75], [-4.44, 1.42, 36.84], [-7.05, 0.72, 36.27], [-5.72, 1.88, 35.43], [-5.2, 0.13, 34.61], [-6.93, 2.31, 33.86], [-8.33, 1.24, 32.98], [-4.37, 1.08, 32.18], [-0.05, 7.83, 50.35], [-1.43, 0.43, 49.36], [1.58, 7.35, 48.53], [-2.62, 0.87, 47.88], [-1.57, 8.38, 47.02], [2.25, 8.65, 46.14], [-0.31, 7.93, 45.58], [-1.38, 0.43, 44.69], [1.47, 7.4, 43.79], [-2.67, 0.89, 43.28], [-1.58, 8.38, 42.38], [2.28, 8.65, 41.47], [-0.29, 7.92, 40.97], [-1.38, 0.43, 40.06], [1.47, 7.4, 39.16], [-2.67, 0.89, 38.65], [-1.58, 8.38, 37.75], [2.27, 8.64, 36.84], [-0.34, 7.95, 36.24], [-1.35, 0.44, 35.44], [1.51, 7.39, 34.51], [-2.53, 0.83, 33.89], [-1.56, 8.28, 33.31], [-7.0, 8.58, 32.0]], "relaxed_positions_A": [[-4.74, 2.02, 7.25], [-2.37, 3.54, 7.55], [-4.74, 5.81, 8.11], [-2.37, 8.03, 8.19], [-2.37, 0.82, 9.06], [-2.37, 3.85, 10.48], [-4.74, 5.39, 11.29], [-2.37, 7.7, 11.54], [-2.37, 1.27, 11.95], [-4.73, 2.79, 12.68], [-4.73, 5.82, 14.16], [-2.37, 7.34, 14.9], [-2.37, 0.93, 15.23], [-4.73, 3.21, 15.56], [-2.37, 4.73, 16.3], [-2.37, 7.76, 17.77], [-2.37, 0.6, 18.51], [-4.73, 2.87, 18.84], [-2.37, 5.14, 19.17], [-4.73, 6.67, 19.91], [-2.37, 1.01, 21.39], [-4.73, 2.53, 22.12], [-2.37, 4.81, 22.46], [-4.73, 7.08, 22.79], [-2.37, 8.6, 23.52], [-4.73, 2.95, 25.0], [-2.37, 4.47, 25.74], [-4.74, 6.75, 26.09], [-4.73, 0.32, 26.45], [-2.37, 1.86, 27.09], [-2.36, 5.04, 28.56], [-4.8, 6.51, 29.44], [-2.38, 8.64, 29.98], [-2.26, 2.31, 29.95], [-4.62, 3.91, 30.44], [-0.01, 2.02, 7.25], [-7.11, 3.54, 7.55], [-0.0, 5.81, 8.11], [-7.11, 8.03, 8.19], [-7.11, 0.82, 9.06], [-7.1, 3.85, 10.48], [-0.0, 5.39, 11.29], [-7.1, 7.7, 11.54], [-7.1, 1.27, 11.95], [0.0, 2.79, 12.68], [0.0, 5.82, 14.16], [-7.1, 7.34, 14.9], [-7.1, 0.93, 15.23], [0.0, 3.21, 15.56], [-7.1, 4.73, 16.3], [-7.1, 7.76, 17.77], [-7.1, 0.6, 18.51], [0.0, 2.87, 18.84], [-7.1, 5.14, 19.17], [0.0, 6.67, 19.91], [-7.1, 1.01, 21.39], [0.0, 2.53, 22.12], [-7.1, 4.81, 22.46], [0.0, 7.08, 22.79], [-7.1, 8.6, 23.52], [0.0, 2.95, 25.0], [-7.1, 4.47, 25.74], [-0.02, 6.75, 26.11], [0.02, 0.35, 26.4], [-7.07, 1.87, 27.15], [-7.14, 5.03, 28.59], [-0.06, 6.46, 29.5], [2.32, 8.68, 29.62], [-6.96, 2.29, 30.07], [0.09, 3.78, 30.56], [-5.92, 3.45, 50.26], [-4.94, 4.73, 49.27], [-4.29, 2.97, 48.44], [-6.12, 5.17, 47.79], [-7.45, 4.0, 46.93], [-3.62, 4.27, 46.05], [-6.18, 3.55, 45.49], [-4.89, 4.73, 44.6], [-4.4, 3.02, 43.7], [-6.18, 5.19, 43.19], [-7.45, 4.0, 42.29], [-3.59, 4.27, 41.38], [-6.16, 3.54, 40.88], [-4.89, 4.73, 39.97], [-4.4, 3.02, 39.07], [-6.18, 5.19, 38.56], [-7.45, 4.0, 37.66], [-3.61, 4.27, 36.77], [-6.18, 3.56, 36.2], [-4.84, 4.7, 35.31], [-4.33, 2.94, 34.46], [-6.03, 5.19, 33.84], [-7.44, 4.03, 33.09], [-3.84, 4.25, 32.25], [-1.58, 2.0, 50.26], [-0.6, 3.28, 49.27], [0.05, 1.53, 48.44], [-1.78, 3.73, 47.79], [-3.11, 2.55, 46.93], [0.72, 2.82, 46.05], [-1.84, 2.1, 45.49], [-0.55, 3.28, 44.6], [-0.06, 1.57, 43.7], [-1.84, 3.74, 43.19], [-3.11, 2.56, 42.29], [0.75, 2.82, 41.38], [-1.82, 2.1, 40.88], [-0.55, 3.28, 39.97], [-0.06, 1.57, 39.07], [-1.84, 3.74, 38.56], [-3.11, 2.56, 37.66], [0.71, 2.82, 36.77], [-1.85, 2.1, 36.2], [-0.56, 3.28, 35.28], [0.0, 1.54, 34.46], [-1.82, 3.74, 33.77], [-3.15, 2.47, 32.9], [0.46, 3.07, 32.41], [-5.13, 6.34, 50.26], [-4.15, 7.62, 49.27], [-3.5, 5.87, 48.44], [-5.33, 8.07, 47.79], [-6.66, 6.89, 46.93], [-2.83, 7.16, 46.05], [-5.39, 6.44, 45.49], [-4.1, 7.62, 44.6], [-3.61, 5.91, 43.7], [-5.39, 8.08, 43.19], [-6.66, 6.9, 42.29], [-2.81, 7.16, 41.38], [-5.37, 6.44, 40.88], [-4.1, 7.62, 39.97], [-3.61, 5.91, 39.07], [-5.39, 8.08, 38.56], [-6.66, 6.9, 37.66], [-2.85, 7.17, 36.78], [-5.41, 6.43, 36.21], [-4.14, 7.63, 35.33], [-3.56, 5.94, 34.45], [-5.3, 8.11, 33.77], [-6.66, 6.92, 32.94], [-2.57, 7.18, 32.04], [-0.8, 4.89, 50.26], [0.19, 6.17, 49.27], [0.84, 4.42, 48.44], [-0.99, 6.62, 47.79], [-2.32, 5.45, 46.93], [1.51, 5.72, 46.05], [-1.05, 5.0, 45.49], [0.24, 6.17, 44.6], [0.73, 4.46, 43.7], [-1.05, 6.63, 43.19], [-2.32, 5.45, 42.29], [1.53, 5.71, 41.38], [-1.03, 4.99, 40.88], [0.24, 6.17, 39.97], [0.73, 4.46, 39.07], [-1.05, 6.63, 38.56], [-2.32, 5.45, 37.66], [1.5, 5.74, 36.81], [-1.07, 4.99, 36.21], [0.27, 6.16, 35.35], [0.84, 4.45, 34.58], [-0.97, 6.51, 33.86], [-2.44, 5.46, 32.93], [-7.8, 5.63, 32.17], [-6.71, 0.55, 50.26], [-5.73, 1.83, 49.27], [-5.08, 0.08, 48.44], [-6.91, 2.28, 47.79], [-8.24, 1.11, 46.93], [-4.41, 1.38, 46.05], [-6.97, 0.66, 45.49], [-5.68, 1.83, 44.6], [-5.19, 0.12, 43.7], [-6.96, 2.29, 43.19], [-8.24, 1.11, 42.29], [-4.38, 1.37, 41.38], [-6.95, 0.65, 40.88], [-5.68, 1.83, 39.97], [-5.19, 0.12, 39.07], [-6.96, 2.29, 38.56], [-8.24, 1.11, 37.66], [-4.42, 1.38, 36.79], [-7.0, 0.66, 36.21], [-5.68, 1.83, 35.34], [-5.13, 0.08, 34.56], [-6.91, 2.27, 33.83], [-8.3, 1.21, 32.88], [-4.36, 1.09, 32.15], [-0.01, 7.79, 50.26], [-1.39, 0.39, 49.27], [1.62, 7.31, 48.44], [-2.57, 0.83, 47.79], [-1.53, 8.34, 46.93], [2.3, 8.61, 46.05], [-0.26, 7.89, 45.49], [-1.34, 0.39, 44.6], [1.51, 7.36, 43.7], [-2.63, 0.85, 43.19], [-1.53, 8.34, 42.29], [2.32, 8.61, 41.38], [-0.24, 7.88, 40.88], [-1.34, 0.39, 39.97], [1.51, 7.36, 39.07], [-2.63, 0.85, 38.56], [-1.53, 8.34, 37.66], [2.3, 8.6, 36.78], [-0.27, 7.9, 36.19], [-1.3, 0.38, 35.34], [1.58, 7.35, 34.44], [-2.5, 0.8, 33.83], [-1.51, 8.26, 33.2], [-7.01, 8.57, 31.94]], "largest_force_eV_per_A": 0.045}, "notes_on_the_results": {"warnings": ["The comparison with measurements had no search of the whole zone, and took every spin–orbit shift from r²SCAN, so it doesn't test how the edges of CaMg₂Bi₂ are found here."]}, "run_times": ["structure search with the learned potential PET-MAD and D3 (214 atoms): 304 s on 16 vCPUs (AMD EPYC).", "r²SCAN+rVV10 potentials and edges of a bulk crystal in our DFT code, 2 runs (5 to 6 atoms): 3 to 5 s each on 16 vCPUs (AMD EPYC).", "HSE06 band edges of a bulk crystal in our DFT code, 2 runs (5 to 6 atoms): 5 to 15 s each on 16 vCPUs (AMD EPYC, Intel Xeon).", "r²SCAN+rVV10 relaxation of a slab in our DFT code, 3 runs (70 to 214 atoms): 64 to 744 s each on 16 vCPUs (AMD EPYC).", "r²SCAN+rVV10 single point of a slab in our DFT code, 3 runs (70 to 214 atoms): 51 to 288 s each on 16 vCPUs (AMD EPYC).", "HSE06 band edges of CaMg₂Bi₂, at listed points and over the zone, in our DFT code (5 atoms): 13 s on 16 vCPUs (AMD EPYC).", "HSE06 band edges of CaMg₂Bi₂ over the zone, without and with spin–orbit coupling, each started from r²SCAN, in our DFT code (5 atoms): 109 s on 16 vCPUs (Intel Xeon).", "HSE06 band edges of MgF₂, at listed points and over the zone, in our DFT code (6 atoms): 9 s on 16 vCPUs (AMD EPYC)."]}